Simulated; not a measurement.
{"material": "HfOsGe", "structure_type": "space group P-62m", "space_group": "P-62m (189)", "method": "Plane-wave PAW DFT, on a perfect, fully ordered crystal. r²SCAN, PBEsol and RPBE each relaxed it at 0 K within its space group, and searched its primitive cell for a lower electronic or magnetic state. Each keeps its own lattice. The main method is r²SCAN, whose lattice and moments any further method takes, with no such search. Spin–orbit coupling is left out unless it's named. The values are thermal means at 295 K over the interpolated bands' Fermi surface, of both spins. ρλ is the resistivity times the mean free path if every state has the same path, and at equal specularity and reflection a lower one usually means that walls and grain boundaries cost less. Its mean is that of the mean conductivity. The ballistic conductance is per area of the named plane. Sheets are counted in the double-zone scheme where the space group sticks bands together. A separate HSE06 run did search for a lower state, and the doubts give its result. These values have no lab check of their own.", "conventional_cell_by_method": {"r²SCAN": {"a_A": 6.6887, "c_A": 3.7837}, "PBEsol": {"a_A": 6.659, "c_A": 3.7672}, "RPBE": {"a_A": 6.7621, "c_A": 3.8359}}, "primitive_cell_in_r²SCAN": {"vectors_A": [[6.6887, 0.0, 0.0], [-3.3443, 5.7926, 0.0], [0.0, 0.0, 3.7837]], "fractional_sites": [["Hf", 0.4169, 0.0, 0.0], ["Hf", 0.0, 0.4169, 0.0], ["Hf", 0.5831, 0.5831, 0.0], ["Os", 0.7536, 0.0, 0.5], ["Os", 0.0, 0.7536, 0.5], ["Os", 0.2464, 0.2464, 0.5], ["Ge", 0.0, 0.0, 0.0], ["Ge", 0.3333, 0.6667, 0.5], ["Ge", 0.6667, 0.3333, 0.5]]}, "doubts": ["Some of these results are doubtful; see the notes after them."], "by_method": {"r²SCAN": {"rho_lambda_1e-16_ohm_m2": {"along a": 38.7, "along c": 7.37, "mean": 16.0}, "ballistic_conductance_1e15_S_m2": {"(0001)": 0.754, "(10-10)": 0.234, "(11-20)": 0.233, "(10-11)": 0.657, "mean over all planes": 0.468}, "area_of_both_spins_per_A2": 19.1, "mean_speed_1e5_m_s": 5.65, "states_per_eV_and_atom": 0.398}, "PBEsol": {"rho_lambda_1e-16_ohm_m2": {"along a": 37.5, "along c": 7.26, "mean": 15.7}, "ballistic_conductance_1e15_S_m2": {"(0001)": 0.765, "(10-10)": 0.239, "(11-20)": 0.237, "(10-11)": 0.667, "mean over all planes": 0.478}, "area_of_both_spins_per_A2": 19.5, "mean_speed_1e5_m_s": 5.37, "states_per_eV_and_atom": 0.421}, "RPBE": {"rho_lambda_1e-16_ohm_m2": {"along a": 40.2, "along c": 7.54, "mean": 16.4}, "ballistic_conductance_1e15_S_m2": {"(0001)": 0.735, "(10-10)": 0.226, "(11-20)": 0.225, "(10-11)": 0.64, "mean over all planes": 0.456}, "area_of_both_spins_per_A2": 18.6, "mean_speed_1e5_m_s": 5.25, "states_per_eV_and_atom": 0.429}, "r²SCAN with spin–orbit coupling": {"rho_lambda_1e-16_ohm_m2": {"along a": 41.3, "along c": 7.3, "mean": 16.2}, "ballistic_conductance_1e15_S_m2": {"(0001)": 0.754, "(10-10)": 0.222, "(11-20)": 0.221, "(10-11)": 0.656, "mean over all planes": 0.463}, "area_of_both_spins_per_A2": 18.9, "mean_speed_1e5_m_s": 5.33, "states_per_eV_and_atom": 0.432}, "LAK": {"rho_lambda_1e-16_ohm_m2": {"along a": 39.0, "along c": 7.39, "mean": 16.1}, "ballistic_conductance_1e15_S_m2": {"(0001)": 0.752, "(10-10)": 0.232, "(11-20)": 0.232, "(10-11)": 0.655, "mean over all planes": 0.467}, "area_of_both_spins_per_A2": 19.0, "mean_speed_1e5_m_s": 5.75, "states_per_eV_and_atom": 0.392}, "TASK": {"rho_lambda_1e-16_ohm_m2": {"along a": 40.0, "along c": 7.37, "mean": 16.1}, "ballistic_conductance_1e15_S_m2": {"(0001)": 0.753, "(10-10)": 0.23, "(11-20)": 0.229, "(10-11)": 0.654, "mean over all planes": 0.464}, "area_of_both_spins_per_A2": 18.9, "mean_speed_1e5_m_s": 6.17, "states_per_eV_and_atom": 0.361}, "HSE06": {"rho_lambda_1e-16_ohm_m2": {"along a": 44.2, "along c": 7.36, "mean": 16.6}, "ballistic_conductance_1e15_S_m2": {"(0001)": 0.746, "(10-10)": 0.211, "(11-20)": 0.211, "(10-11)": 0.647, "mean over all planes": 0.453}, "area_of_both_spins_per_A2": 18.5, "mean_speed_1e5_m_s": 6.66, "states_per_eV_and_atom": 0.318}}, "mean_rho_lambda": {"range_across_methods_as_percent_of_their_mean": 5.3, "over_copper's_in_the_same_functional": {"r²SCAN": 2.44, "PBEsol": 2.41, "RPBE": 2.38, "r²SCAN with spin–orbit coupling": 2.46, "LAK": 2.44, "TASK": 2.46, "HSE06": 2.52}}, "sheets_in_r²SCAN_at_0_K_with_at_least_1_percent_of_the_area": [{"copies": 2, "form": "closed, around electrons", "percent_of_the_area": 25.0, "mean_speed_1e5_m_s": 4.16}, {"copies": 2, "form": "open", "percent_of_the_area": 24.0, "mean_speed_1e5_m_s": 4.21}, {"copies": 2, "form": "open", "percent_of_the_area": 21.0, "mean_speed_1e5_m_s": 7.09}, {"copies": 2, "form": "open", "percent_of_the_area": 21.0, "mean_speed_1e5_m_s": 7.69}, {"copies": 2, "form": "closed, around holes", "percent_of_the_area": 7.6, "mean_speed_1e5_m_s": 5.4}], "percent_of_the_projected_states_within_0.1_eV_of_the_Fermi_level_in_r²SCAN": {"Hf s": 1, "Hf p": 1, "Hf d": 36, "Os s": 1, "Os p": 2, "Os d": 42, "Ge s": 1, "Ge p": 14, "Ge d": 1}, "notes_on_the_results": {"doubts": ["In r²SCAN, PBEsol and RPBE the program warned that its phonons hadn't converged with their meshes.", "Its lattice has imaginary harmonic phonons at 295 K in r²SCAN, PBEsol and RPBE, of up to 10i meV. Whether the real crystal keeps this structure wasn't calculated.", "In HSE06 the program warned of a possible lower state, with a gap or unpaired spins, though true metals can get that warning too. A search of the primitive cell found none."]}, "run_times": ["r²SCAN relaxation of the crystal, with a search for lower electronic states, in the DFT code (9 atoms): 259 s on 32 vCPUs (Intel Xeon).", "PBEsol relaxation of the crystal, with a search for lower electronic states, in the DFT code (9 atoms): 87 s on 32 vCPUs (Intel Xeon).", "RPBE relaxation of the crystal, with a search for lower electronic states, in the DFT code (9 atoms): 69 s on 32 vCPUs (AMD EPYC).", "r²SCAN Fermi surface, in the DFT code (9 atoms): 79 s on 16 vCPUs (AMD EPYC 9755).", "PBEsol Fermi surface, in the DFT code (9 atoms): 37 s on 16 vCPUs (Intel Xeon).", "RPBE Fermi surface, in the DFT code (9 atoms): 41 s on 16 vCPUs (AMD EPYC 9755).", "r²SCAN with spin–orbit coupling Fermi surface, in the DFT code (9 atoms): 215 s on 16 vCPUs (Intel Xeon 6975P-C).", "LAK Fermi surface, in the DFT code (9 atoms): 27 s on 16 vCPUs (AMD EPYC).", "TASK Fermi surface, in the DFT code (9 atoms): 22 s on 16 vCPUs (AMD EPYC 9R45).", "HSE06 Fermi surface, in the DFT code (9 atoms): 130 s on 16 vCPUs (Intel Xeon 6975P-C).", "HSE06 Fermi surface after a search for lower electronic states, in the DFT code (9 atoms): 922 s on 16 vCPUs (AMD EPYC 9755)."]}